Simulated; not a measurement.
{"film": "amorphous In–Ga–Zn oxide (In:Ga:Zn = 5:1:3)", "defect": "an oxygen vacancy", "series": "Oxygen vacancies in amorphous In–Ga–Zn oxide (In:Ga:Zn = 5:1:3), from site to site", "method": "Plane-wave PAW DFT in our DFT code, at the one k-point (¼, ¼, ¼) and at the film's own fixed lattice. r²SCAN found the structures, with the middle of a smooth cutoff at 330 eV in the searches and then at 540 eV. HSE06, DD-PBE0 and HISS are single points at those structures, at 510 eV. DD-PBE0 has 1/ε∞ = 0.255 of exact exchange, by the film's calculated ε∞, and HISS is a double range-separated hybrid. An even number of electrons was relaxed without spin, and then tested for a lower magnetic state in r²SCAN, but in the hybrids only at saddles with a narrow gap. \"HSE06, relaxed\" is no single point, but has each structure converged again in HSE06. At each charge DFT relaxed starting structures about the site, and for a full shell that stayed there a learned potential proposed more. The lowest form at the site was taken, which needn't be the lowest in the cell. Where hops were searched, it then settled, step by step, into any lower minimum that it reaches with its electrons kept, either over less than 0.2 eV or, if that minimum is no hop away, by a way no higher than its lowest hop. Values are for the settled form unless they say otherwise. A vacancy lies at that O site of the perfect film which is left over when all O are matched to those by the least movement, so it can move while trapped electrons stay on some of the same metals. An ionised one often settles at another site, and its main level then includes that move. Annealing, which wasn't done, would let an ionised one find lower sites and the glass close up further about it, and so raise its levels. A hop moves an O or H by over 1.5 Å to another site, or changes what an H is bonded to. It keeps any trapped electrons at every minimum and saddle on its way, and in r²SCAN has a barrier back of at least 0.15 eV. Its barrier is r²SCAN's highest saddle over the start, with no zero-point energy or correction for images. Where it has several, those within 0.1 eV of that one were tested too, and some lower ones, as where its prefactor is large. Its rate adds the waiting time over any of them that lengthens the wait by a quarter or more in some method. An untested one may still be the slowest. A rate is along that one way, and counts no time in any minimum but the start. A hop's end may fall further. A single hop may be undone, so these aren't the activation energies of diffusion. Climbing-image nudged elastic bands (NEBs) ran towards the likeliest neighbouring minima. A saddle was sought at each hump, and any that converged was relaxed down both sides, until saddles, or NEBs with no hump, joined the two ends, or a few rounds had run. The lowest hops found are given, with each sort of end in turn. Rates are from harmonic transition-state theory with quantum modes and no thermal expansion, times Skodje and Truhlar's tunnelling factor for a parabolic barrier. A prefactor is one saddle's rate divided by exp(−barrier/kT), so it includes the zero-point energy, which the barrier leaves out. Every method's rate has r²SCAN's prefactor, in which any other mode within 15 cm⁻¹ of zero counts as 15. The modes are the whole cell's, at the lower cutoff. Structures and charges are r²SCAN's. In, Ga and Zn count as bonded to O within 2.65, 2.35 and 2.5 Å, and to H within 2.45, 2.2 and 2.25. A bond to O is broken or made if it passes that by 0.15 Å on both sides. Coordinates are in Å from the O, the vacant site, the H or the middle of two H.", "film's_making": "The film is modelled by 6 cubic, periodic and stoichiometric cells of 168 atoms, with no surface and no hydrogen of their own. A learned potential cooled each from a melt, at 10 K/ps from 1,900 to 700 K, at no pressure. 2 more of this film's cells were dropped for beginning to crystallise. r²SCAN relaxed the cells to zero pressure, though a cube keeps a shear stress of about 1 GPa, and aged them: it put a vacancy (neutral, and +2) or a proton at each O, or a hydride beside each metal atom, relaxed, undid that and relaxed again, and kept any form that was over 0.04 eV lower with no O–O or metal–metal bond. A wider search can still find lower ones. A sputtered or ALD film isn't made so, and its structure may differ.", "known_errors": "At 34 sites r²SCAN's search was repeated with twice the effort and another seed. Of their 50 lowest barriers, 37 stayed within 0.05 eV. The rest moved by a median of 24%, and three several-fold, mostly as the defect began in another form. At the full cutoff and with opposite finite differences, 12 hops' r²SCAN prefactors moved by 0.08 of a decade (root mean square; 20%), but the harmonic approximation itself wasn't tested. Converged again in cells eight times as large, in r²SCAN at the lower cutoff, 61 barriers moved by 0.10 eV (root mean square; 12% of their mean), and most where the defect rearranges the film widely. Nine more had saddles whose filled level lay over r²SCAN's conduction edge or within 0.3 eV of it, and at least four of those ionised. Even with their electrons kept at the defect, the nine fell by 25% on average (17% in HSE06 at those structures), and two by over 75%. At the same structures, 31 r²SCAN barriers differed in VASP by 0.05 eV (root mean square; 6%). Against the RPA at the same structures, 36 barriers of defects with H were on average 12% lower in r²SCAN, and 7 to 8% in HSE06 and DD-PBE0, while HISS's scattered by 12%. For 24 of bare vacancies, the root mean square difference was 5% in HSE06 and DD-PBE0, 10% in r²SCAN and 14% in HISS. ", "lab_check": "We found no measured barrier or rate that is known to be this defect's, so these values are unchecked. Models of films' anneals and transistors' drift that were built on like calculations have missed their tests against measurements.", "cell": {"atoms": "In40 Ga8 Zn24 O96", "side_Å": 12.97, "film's_density_g/cm³": 6.31}, "site": "cell 2, site 135 (In4), an O that was chosen at random, apart from its cell's others", "charges": [{"charge": "+2", "start": {"vacant_O_site_in_the_perfect_film,_which_isn't_the_chosen_one": {"its_metals_(and_how_many_O_each_has)": "Zn at 2.09 Å (4 O), In at 2.11 Å (5 O), In at 2.16 Å (6 O), In at 2.30 Å (6 O)", "Bader_charge_e": -1.29, "electron's_potential_energy_over_the_mean_at_O_eV": 0.31}}, "search": "23 relaxations at neighbouring places, 66 NEBs and 64 saddles, after pooling with another search in this cell", "hops": [{"hop": "the vacancy moves", "saddles_on_the_way": 4, "film's_change": {"furthest_move": "O by 1.88 Å", "move_over_0.5_Å": "14 O, 5 Zn and 4 In", "bonds_broken": "7 In–O and 5 Zn–O", "bonds_made": "7 In–O and 5 Zn–O"}, "saddle": {"its_unstable_mode_moves_most": "O", "moving_O's_metals": "Zn at 1.95 Å (4 O), Zn at 2.02 Å (4 O), In at 2.05 Å (5 O)", "atoms_within_3.5_Å_of_the_moving_O_xyz": "O 0.00 0.00 0.00; Zn -1.69 0.88 -0.37; Zn 1.78 0.63 0.73; In 0.39 -1.97 -0.40; O 1.01 2.56 0.63; O -1.21 1.87 -1.96; In -0.36 -0.91 2.83; In 0.66 2.58 -1.44; O 1.60 0.00 2.57; O 0.21 -2.60 1.57; O 2.48 -1.82 -0.15; O -2.16 2.21 1.03; O -2.51 -1.13 1.89; O -3.24 -0.18 -1.03; Zn -0.47 2.78 1.99", "imaginary_wavenumber_cm⁻¹": 54}, "end": {"metals_about_the_emptied_site": "In3Zn"}, "end_over_the_start_eV": {"r²SCAN": 0.48, "HSE06": 0.53, "DD-PBE0": 0.53, "HISS": 0.53, "HSE06, relaxed": 0.53}, "barrier_eV": {"r²SCAN": 0.73, "HSE06": 0.77, "DD-PBE0": 0.77, "HISS": 0.84, "HSE06, relaxed": 0.79}, "barrier's_range_across_methods": {"eV": 0.12, "percent_of_their_mean": 15}, "zero-point_change_eV": -0.06, "other_saddles_that_slow_it": [{"over_r²SCAN's_highest_eV": {"r²SCAN": -0.05, "HSE06": -0.1, "DD-PBE0": -0.1, "HISS": -0.13}, "imaginary_wavenumber_cm⁻¹": 124, "zero-point_change_eV": -0.03, "prefactor_THz": {"100 °C": 28.0, "250 °C": 26.0, "400 °C": 26.0}}, {"over_r²SCAN's_highest_eV": {"r²SCAN": -0.11, "HSE06": -0.18, "DD-PBE0": -0.19, "HISS": -0.28}, "imaginary_wavenumber_cm⁻¹": 83, "zero-point_change_eV": 0.0, "prefactor_THz": {"100 °C": 10.0, "250 °C": 11.0, "400 °C": 12.0}}], "rates": {"100 °C": {"prefactor_THz": 440.0, "log10_of_the_rate_per_second": {"r²SCAN": 4.1, "HSE06": 4.0, "DD-PBE0": 3.9, "HISS": 3.2, "HSE06, relaxed": 3.7}, "range_in_decades": 0.9}, "250 °C": {"prefactor_THz": 390.0, "log10_of_the_rate_per_second": {"r²SCAN": 6.7, "HSE06": 6.7, "DD-PBE0": 6.6, "HISS": 6.2, "HSE06, relaxed": 6.5}, "range_in_decades": 0.5}, "400 °C": {"prefactor_THz": 370.0, "log10_of_the_rate_per_second": {"r²SCAN": 8.1, "HSE06": 8.1, "DD-PBE0": 8.1, "HISS": 7.8, "HSE06, relaxed": 7.9}, "range_in_decades": 0.3}}, "notes": ["Its rates count the other saddles given too, while the barrier and the prefactor beside them are those of r²SCAN's highest alone. A height over it is from single points at both saddles, as the search left them, with spin tested only at a narrow gap. Relaxed HSE06 takes HSE06's."]}, {"hop": "the vacancy moves", "saddles_on_the_way": 6, "at_the_highest": "a rearrangement on the way", "film's_change": {"furthest_move": "O by 3.10 Å", "move_over_0.5_Å": "15 O, 5 Zn and 5 In", "bonds_broken": "6 In–O and 8 Zn–O", "bonds_made": "9 In–O and 8 Zn–O"}, "saddle": {"its_unstable_mode_moves_most": "In", "moving_O's_metals": "Zn at 1.95 Å (4 O), In at 2.03 Å (5 O), Zn at 2.04 Å (4 O)", "atoms_within_3.5_Å_of_the_moving_O_xyz": "O 0.00 0.00 0.00; Zn -1.59 0.95 -0.61; In 0.40 -1.90 -0.60; Zn 1.87 0.70 0.46; In -0.18 -0.78 2.60; O 1.09 2.60 0.35; O 1.76 0.15 2.31; O 0.52 -2.58 1.44; O -2.35 -1.10 1.67; O -1.06 1.92 -2.19; O 2.51 -1.79 -0.48; O -2.04 2.26 0.81; In 0.81 2.71 -1.74; Zn -0.34 2.81 1.77; O -3.13 -0.13 -1.26; O -1.02 1.13 3.13; In -2.92 -1.89 -0.25", "imaginary_wavenumber_cm⁻¹": 94}, "end": {"metals_about_the_emptied_site": "In3Zn"}, "end_over_the_start_eV": {"r²SCAN": 0.18, "HSE06": 0.35, "DD-PBE0": 0.35, "HISS": 0.54, "HSE06, relaxed": 0.35}, "barrier_eV": {"r²SCAN": 0.87, "HSE06": 1.0, "DD-PBE0": 1.0, "HISS": 1.12, "HSE06, relaxed": 1.02}, "barrier's_range_across_methods": {"eV": 0.25, "percent_of_their_mean": 25}, "zero-point_change_eV": -0.08, "other_saddles_that_slow_it": [{"over_r²SCAN's_highest_eV": {"r²SCAN": -0.02, "HSE06": -0.03, "DD-PBE0": -0.03, "HISS": -0.01}, "imaginary_wavenumber_cm⁻¹": 109, "zero-point_change_eV": -0.07, "prefactor_THz": {"100 °C": 380.0, "250 °C": 310.0, "400 °C": 290.0}}, {"over_r²SCAN's_highest_eV": {"r²SCAN": -0.05, "HSE06": -0.13, "DD-PBE0": -0.13, "HISS": -0.2}, "imaginary_wavenumber_cm⁻¹": 72, "zero-point_change_eV": -0.05, "prefactor_THz": {"100 °C": 370.0, "250 °C": 350.0, "400 °C": 340.0}}, {"over_r²SCAN's_highest_eV": {"r²SCAN": -0.19, "HSE06": -0.33, "DD-PBE0": -0.33, "HISS": -0.4}, "imaginary_wavenumber_cm⁻¹": 124, "zero-point_change_eV": -0.03, "prefactor_THz": {"100 °C": 28.0, "250 °C": 26.0, "400 °C": 26.0}}, {"over_r²SCAN's_highest_eV": {"r²SCAN": -0.26, "HSE06": -0.41, "DD-PBE0": -0.42, "HISS": -0.55}, "imaginary_wavenumber_cm⁻¹": 83, "zero-point_change_eV": 0.0, "prefactor_THz": {"100 °C": 10.0, "250 °C": 11.0, "400 °C": 12.0}}], "rates": {"100 °C": {"prefactor_THz": 1900.0, "log10_of_the_rate_per_second": {"r²SCAN": 2.8, "HSE06": 1.3, "DD-PBE0": 1.2, "HISS": -0.5, "HSE06, relaxed": 1.1}, "range_in_decades": 3.4}, "250 °C": {"prefactor_THz": 1600.0, "log10_of_the_rate_per_second": {"r²SCAN": 6.0, "HSE06": 5.0, "DD-PBE0": 4.9, "HISS": 3.7, "HSE06, relaxed": 4.8}, "range_in_decades": 2.3}, "400 °C": {"prefactor_THz": 1500.0, "log10_of_the_rate_per_second": {"r²SCAN": 7.7, "HSE06": 7.0, "DD-PBE0": 7.0, "HISS": 6.0, "HSE06, relaxed": 6.9}, "range_in_decades": 1.6}}, "notes": ["Its prefactor is unusually large, as the modes are much softer at the saddle. The harmonic rate may be too high.", "Its rates count the other saddles given too, while the barrier and the prefactor beside them are those of r²SCAN's highest alone. A height over it is from single points at both saddles, as the search left them, with spin tested only at a narrow gap. Relaxed HSE06 takes HSE06's."]}, {"hop": "the vacancy moves", "saddles_on_the_way": 5, "at_the_highest": "a rearrangement on the way", "film's_change": {"furthest_move": "O by 2.30 Å", "move_over_0.5_Å": "17 O and 6 In", "bonds_broken": "12 In–O and 3 Zn–O", "bonds_made": "13 In–O and 5 Zn–O"}, "saddle": {"its_unstable_mode_moves_most": "O", "moving_O's_metals": "Zn at 1.84 Å (4 O), In at 2.05 Å (5 O)", "atoms_within_3.5_Å_of_the_moving_O_xyz": "O 0.00 0.00 0.00; Zn -0.89 0.37 1.56; In 1.38 -1.49 -0.27; O -0.32 1.88 -1.92; O -0.25 -2.77 -0.54; In 1.44 2.25 -1.08; In -2.10 -2.04 -0.06; O 1.52 -1.10 -2.32; O 0.66 1.23 2.67; O -1.83 2.14 1.23; O 3.08 -0.73 0.84; In -1.97 2.52 -0.80; Zn 0.08 2.89 1.70; O 2.03 2.59 0.88", "imaginary_wavenumber_cm⁻¹": 151}, "end": {"metals_about_the_emptied_site": "In3Zn"}, "end_over_the_start_eV": {"r²SCAN": 0.52, "HSE06": 0.75, "DD-PBE0": 0.75, "HISS": 0.99, "HSE06, relaxed": 0.75}, "barrier_eV": {"r²SCAN": 1.52, "HSE06": 1.66, "DD-PBE0": 1.66, "HISS": 1.81, "HSE06, relaxed": 1.65}, "barrier's_range_across_methods": {"eV": 0.29, "percent_of_their_mean": 18}, "zero-point_change_eV": -0.07, "rates": {"100 °C": {"prefactor_THz": 2500.0, "log10_of_the_rate_per_second": {"r²SCAN": -5.1, "HSE06": -7.0, "DD-PBE0": -7.1, "HISS": -9.1, "HSE06, relaxed": -6.8}, "range_in_decades": 4.0}, "250 °C": {"prefactor_THz": 2300.0, "log10_of_the_rate_per_second": {"r²SCAN": 0.7, "HSE06": -0.7, "DD-PBE0": -0.7, "HISS": -2.1, "HSE06, relaxed": -0.5}, "range_in_decades": 2.8}, "400 °C": {"prefactor_THz": 2200.0, "log10_of_the_rate_per_second": {"r²SCAN": 4.0, "HSE06": 2.9, "DD-PBE0": 2.9, "HISS": 1.8, "HSE06, relaxed": 3.0}, "range_in_decades": 2.2}}, "notes": ["Its prefactor is unusually large, as the modes are much softer at the saddle. The harmonic rate may be too high, or another of its saddles may limit it."]}]}, {"charge": "0", "start": {"vacant_O_site_in_the_perfect_film": {"its_metals_(and_how_many_O_each_has)": "In at 2.11 Å (5 O), In at 2.12 Å (5 O), In at 2.13 Å (5 O), In at 2.27 Å (6 O)", "Bader_charge_e": -1.29, "electron's_potential_energy_over_the_mean_at_O_eV": -0.34}, "trapped_electrons": {"of_the_highest_filled_level": "In with 4 O has 11% (and gains 0.41 e), In with 5 O has 10% (and gains 0.37 e), In with 4 O has 8% (and gains 0.29 e)", "closest_of_those_metals": "In–In at 3.01 Å, against 3.23 in the perfect film"}}, "search": "14 relaxations at neighbouring places, 16 NEBs and 16 saddles", "ionising": "It can give electrons to the conduction band. In r²SCAN the lowest such way found has its top 0.31 eV over the start. That is only an upper bound, and has no rate, since the band lies well over its true edge at this k-point. That way is lower than any hop that was found at this charge, so in r²SCAN it would probably ionise first.", "hops": [{"hop": "the vacancy moves", "saddles_on_the_way": 2, "film's_change": {"furthest_move": "O by 3.31 Å", "move_over_0.5_Å": "8 O, 1 Zn and 4 In", "bonds_broken": "3 In–O and 4 Zn–O", "bonds_made": "5 In–O and 2 Zn–O"}, "saddle": {"its_unstable_mode_moves_most": "O", "moving_O's_metals": "Zn at 1.86 Å (4 O), In at 2.02 Å (3 O), In at 2.30 Å (6 O), In at 2.63 Å (5 O)", "atoms_within_3.5_Å_of_the_moving_O_xyz": "O 0.00 0.00 0.00; Zn 0.50 -1.74 0.42; In -1.89 0.72 0.10; In 1.68 0.69 -1.40; O 1.04 2.33 -0.19; O 2.05 -1.39 -0.67; In 0.98 1.63 1.81; O -1.82 -1.39 1.90; O -1.95 1.96 -1.67; O 1.15 -0.45 -3.08; O 1.86 -0.04 2.77; Zn -0.48 3.18 -1.08; O -3.42 -0.56 -0.42", "imaginary_wavenumber_cm⁻¹": 114}, "end": {"trapped_electrons": {"of_the_highest_filled_level": "In with 4 O has 19% (and gains 0.67 e), In with 4 O has 12% (and gains 0.38 e)", "closest_of_those_metals": "In–In at 3.18 Å, against 3.50 in the perfect film"}, "metals_about_the_emptied_site": "In2Zn"}, "end_over_the_start_eV": {"r²SCAN": -0.29, "HSE06": -0.24, "DD-PBE0": -0.25, "HISS": -0.37, "HSE06, relaxed": -0.22}, "barrier_eV": {"r²SCAN": 2.12, "HSE06": 2.05, "DD-PBE0": 2.04, "HISS": 1.97, "HSE06, relaxed": 2.06}, "barrier's_range_across_methods": {"eV": 0.16, "percent_of_their_mean": 8}, "zero-point_change_eV": 0.06, "rates": {"100 °C": {"prefactor_THz": 2.4, "log10_of_the_rate_per_second": {"HSE06": -15.4, "DD-PBE0": -15.2, "HISS": -14.2, "HSE06, relaxed": -15.5}, "range_in_decades": 1.3}, "250 °C": {"prefactor_THz": 3.3, "log10_of_the_rate_per_second": {"HSE06": -7.3, "DD-PBE0": -7.2, "HISS": -6.4, "HSE06, relaxed": -7.4}, "range_in_decades": 0.9}, "400 °C": {"prefactor_THz": 3.8, "log10_of_the_rate_per_second": {"HSE06": -2.8, "DD-PBE0": -2.7, "HISS": -2.1, "HSE06, relaxed": -2.9}, "range_in_decades": 0.7}}}], "notes": ["At the start, in r²SCAN, the highest filled level lies over the conduction edge or within 0.3 eV of it, so in a larger cell the band may take its electrons."]}], "note_on_the_runs": "A run of rough relaxations has up to four, with the time of all and the steps of the longest.", "run_times": ["rough r²SCAN relaxations of a search, in our DFT code, 11 runs (167 atoms): 130 to 577 s each on 8 vCPUs (AMD EPYC).", "rough r²SCAN bands, with their saddles and descents, in our DFT code, 82 runs (167 atoms): 113 to 2,486 s each on 8 vCPUs (AMD EPYC, AMD EPYC 9755, Intel Xeon).", "a rough r²SCAN saddle and its descents, in our DFT code, 3 runs (167 atoms): 410 to 793 s each on 4 vCPUs (AMD EPYC, AMD EPYC 9755).", "r²SCAN saddle search and single point, in our DFT code, 5 runs (167 atoms): 298 to 944 s each on 8 vCPUs (AMD EPYC, Intel Xeon).", "single points in HSE06, DD-PBE0, HISS, with the search for lower states, in our DFT code, 6 runs (167 atoms): 36 to 50 s each on one H200.", "HSE06 saddle search and single point, in our DFT code, 3 runs (167 atoms): 27 to 39 s each on one H200.", "r²SCAN relaxation and single point, in our DFT code, 4 runs (167 atoms): 240 to 497 s each on 8 vCPUs (AMD EPYC, Intel Xeon).", "HSE06 relaxation and single point, in our DFT code, 3 runs (167 atoms): 20 to 24 s each on one H200.", "the whole cell's rough r²SCAN force constants, by finite differences, in our DFT code, 7 runs (167 atoms): 184 to 249 s each on one H100.", "the whole cell's rough r²SCAN force constants, by finite differences, in our DFT code, 4 runs (167 atoms): 162 to 178 s each on one H200.", "single points in HSE06, DD-PBE0, HISS, with the search for lower states, in our DFT code, 2 runs (167 atoms): 47 to 53 s each on one H100.", "HSE06 saddle search and single point, in our DFT code (167 atoms): 32 s on one H100.", "HSE06 relaxation and single point, in our DFT code (167 atoms): 26 s on one H100.", "single points in r²SCAN, HSE06, DD-PBE0, HISS, with the search for lower states, in our DFT code, 7 runs (167 atoms): 42 to 61 s each on one H100."]}